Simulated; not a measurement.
{"series": "Adsorption of chlorinating gases on a free monolayer of WS₂", "what_changes": "the gas", "about": "These values are gathered from the members' own records, and the series may have further members that aren't given here. A pair of members is compared in the methods that have both. The methods disagree on it if two put it in opposite orders, each by more than any stated margin, and it's otherwise too close to tell if one is within that margin. Signs are counted likewise. A percentage is null where the mean size is within the margin. Agreement between methods doesn't show that they're right.", "quantities": [{"quantity": "adsorption energy, in eV", "methods_and_checks": ["Plane-wave PAW DFT, with one adsorbate in a periodic slab's cell. A learned potential proposed the poses, r²SCAN+rVV10 relaxed the best, and the other functionals took its lowest structure, which they relaxed again on metals and left as it was elsewhere, so another form may be lower in them. Each value is for the lowest structure found in which the adsorbate stays whole, counted from the clean slab and the free adsorbate, and is negative for binding. A member that reacted in every start, or in effect in its lowest structure, is missing. Reactions weren't searched for and no barrier was calculated, so a member with no remark on a lower product may be only metastable too. Members can also differ in their cell, as each one's coverage shows, and unlike surfaces in their slab's thickness and in how fully they're ended."], "members": [{"member": "HCl", "note": "0.7 per nm²; hydrogen-bonded; its class is unchecked against measurements", "r²SCAN+rVV10": -0.16, "rev-vdW-DF2": -0.16, "RPBE-D3": -0.19, "HSE06-D3": -0.24, "ωB97M-V": -0.16}, {"member": "Cl2", "note": "0.7 per nm²; no bond to the surface; its class is unchecked against measurements", "r²SCAN+rVV10": -0.25, "rev-vdW-DF2": -0.27, "RPBE-D3": -0.24, "HSE06-D3": -0.31, "ωB97M-V": -0.16}, {"member": "BCl3", "note": "0.7 per nm²; no bond to the surface; its class is unchecked against measurements", "r²SCAN+rVV10": -0.36, "rev-vdW-DF2": -0.34, "RPBE-D3": -0.39, "HSE06-D3": -0.56, "ωB97M-V": -0.44}], "agreement": {"margin": 0.05, "all methods": {"on_each_member's_sign": {"agree": 3, "disagree": 0}, "on_each_pair's_order": {"agree": 2, "disagree": 0, "too_close_to_tell": 1}}, "rev-vdW-DF2 against r²SCAN+rVV10": {"on_each_member's_sign": {"agree": 3, "disagree": 0}, "on_each_pair's_order": {"agree": 3, "disagree": 0}, "mean_difference": 0.0, "mean_absolute_difference_as_percent_of_the_mean_size": 5.2, "mean_absolute_difference_in_changes_between_members_as_percent_of_their_mean_size": 20.0}, "RPBE-D3 against r²SCAN+rVV10": {"on_each_member's_sign": {"agree": 3, "disagree": 0}, "on_each_pair's_order": {"agree": 2, "disagree": 0, "too_close_to_tell": 1}, "mean_difference": -0.0167, "mean_absolute_difference_as_percent_of_the_mean_size": 9.1, "mean_absolute_difference_in_changes_between_members_as_percent_of_their_mean_size": 20.0}, "HSE06-D3 against r²SCAN+rVV10": {"on_each_member's_sign": {"agree": 3, "disagree": 0}, "on_each_pair's_order": {"agree": 3, "disagree": 0}, "mean_difference": -0.113, "mean_absolute_difference_as_percent_of_the_mean_size": 44.2, "mean_absolute_difference_in_changes_between_members_as_percent_of_their_mean_size": 70.0}, "ωB97M-V against r²SCAN+rVV10": {"on_each_member's_sign": {"agree": 3, "disagree": 0}, "on_each_pair's_order": {"agree": 2, "disagree": 0, "too_close_to_tell": 1}, "mean_difference": 0.00333, "mean_absolute_difference_as_percent_of_the_mean_size": 22.1, "mean_absolute_difference_in_changes_between_members_as_percent_of_their_mean_size": 85.0}}}]}